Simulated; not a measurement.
{"material": "Cmc2₁ Gd₃GaO₆(110) on Pnma GdAlO₃(001)", "family": "junctions of semiconductors and insulators", "design": {"substrate": "GdAlO3", "film": "Gd3GaO6", "fit": 1}, "method": "One abrupt interface between two stoichiometric slabs in vacuum, at 0 K, with the film strained to the substrate. Indices are on the axes of each space group's standard setting. Each crystal was relaxed beforehand in r²SCAN+rVV10 in VASP. The learned potential PET-MAD ranked its faces and endings, and with D3 chose the arrangement, and but for magnetic metals and some other magnets set the film's thinning and inner displacements and each slab's far face, which DFT holds as they are. r²SCAN+rVV10 in our DFT code (PAW, 480 eV, dipole correction) relaxed up to 6 Å on each side of the interface, and the same atoms of each slab alone, for up to three pairs of endings. The values are those of the pair with the highest work of separation less the cost of its two cuts, which is the potential's less what the bare slabs gain in DFT. Band edges are those of the unstrained bulk crystals in HSE06, plus any spin–orbit shift from r²SCAN in VASP, lined up by the atoms' potentials in each slab's middle, and followed to the interface along any field there.", "check_against_measurements": {"summary": "The valence offsets were compared with published measurements on 103 pairs, whatever face was measured, and the conduction offsets on 40, many of them derived from measured gaps. They were 0.91 and 0.93 eV off (root mean square). Half of the valence offsets were within 0.38 eV, but 19 missed by over 1 eV, and the worst by 3.9 eV. Sorted afterwards, those with a face that is said to be made neutral by a partly filled plane, or with a warning of a field, did no better than predicting no change, and those with a gap of over 6 eV were about 1.2 eV off. The work and the dipole are unchecked. About a fifth of the library was added after this comparison: most of its magnets, ordered alloys and semimetals, every crystal of over 24 atoms, and those with Pr, Nd or a noble gas.", "properties": {"valence offset": {"bar": "missed, with a mean error in a change of 0.92 eV, against a bar of 0.35 and 1.76 for predicting no change", "least_change_taken_as_resolved": "0.95 eV"}, "conduction offset": {"bar": "missed, with a mean error in a change of 0.70 eV, against a bar of 0.35 and 1.42 for predicting no change", "least_change_taken_as_resolved": "0.95 eV"}}}, "known_limit": "Where our DFT code holds a lanthanide's 4f shell in the core, it uses pslibrary's PAW files with an added f projector. That projector was set by agreement with VASP, so a repeat in VASP isn't wholly independent.", "warnings": ["The 4f electrons of Gd are held in the core, as for a trivalent atom, by pslibrary's PAW files with an added f projector that was set by agreement with VASP.", "Nothing tests how far the two crystals would react in time, or whether this interface could be grown. Other faces, endings or oxygen contents can give very different values."], "substrate": {"formula": "GdAlO3", "space_group": "Pnma", "lattice_lengths_A": [5.278, 7.403, 5.214], "face": "(001)", "cells_in_the_ending": 1, "outer_planes_before_relaxing": "O₂, O at 0.7 Å, Gd₂Al₂ at 1.1 Å, O at 1.5 Å", "on_the_relaxed_bare_face": "each element's outermost atom lies at a depth of 0.0 Å for O, 0.8 Å for Gd and 1.0 Å for Al", "hse06_gap_eV": 6.84, "r2scan_rvv10_gap_without_spin_orbit_coupling_eV": 5.81, "spin_orbit_coupling_included": true, "bare_ionisation_energy_eV": 7.66, "bare_electron_affinity_eV": 0.82}, "film": {"formula": "Gd3GaO6", "space_group": "Cmc2_1", "lattice_lengths_A": [8.907, 11.164, 5.448], "face": "(110)", "cells_in_the_ending": 1, "outer_planes_before_relaxing": "O, GdO at 0.4 Å, GaO at 1.2 Å, GdO at 1.9 Å", "on_the_relaxed_bare_face": "each element's outermost atom lies at a depth of 0.0 Å for O, 0.2 Å for Gd and 0.7 Å for Ga", "note": "The lattice lengths are the unstrained crystal's, and the bare levels the strained film's.", "hse06_gap_eV": 5.33, "r2scan_rvv10_gap_without_spin_orbit_coupling_eV": 4.24, "spin_orbit_coupling_included": true, "bare_ionisation_energy_eV": 6.1, "bare_electron_affinity_eV": 0.78}, "fit": "1 cell of Gd₃GaO₆(110) on 1 of GdAlO₃(001), with [001] along [100], in 39.1 Å² and 130 atoms; the film is strained by +3.7% and −3.1% in the plane and −0.3% along its normal", "values": {"valence_offset_eV": -0.0, "conduction_offset_eV": -1.51, "work_of_separation_J_per_m2": 2.52, "shortest_distance_across_A": 1.96, "interface_dipole_eV": -1.56, "alignment": "between types I and II, as the two valence edges are nearly level"}, "standard_errors": {"work_of_separation_J_per_m2": 0.01, "valence_offset_eV": 0.06, "conduction_offset_eV": 0.06, "interface_dipole_eV": 0.29, "shortest_distance_across_A": 0.03}, "definitions": {"valence_offset_eV": "The film's valence edge less the substrate's.", "conduction_offset_eV": "The film's conduction edge less the substrate's.", "work_of_separation_J_per_m2": "The energy to part the interface into two relaxed slabs, with the film still strained.", "shortest_distance_across_A": "The shortest distance between an atom of the substrate and one of the film.", "interface_dipole_eV": "How far joining raises the film's levels against the substrate's, from where a common vacuum level puts them.", "standard_errors": "Rough allowances for tied endings, a field in a slab, charge in r²SCAN's bands or a semimetal's gap on the k-mesh. They aren't statistical, and leave out the method's own error."}, "search": ["the learned potential PET-MAD, with D3's dispersion, relaxed 48 placings of 2 pairs of endings, and has a work of separation of 2.55 J/m² for this one", "GdAlO₃ ends, before relaxing and in one cell of its face, in O₂, O at 0.7 Å, Gd₂Al₂ at 1.1 Å, O at 1.5 Å", "Gd₃GaO₆ ends, before relaxing and in one cell of its face, in O, GdO at 0.4 Å, GaO at 1.2 Å, GdO at 1.9 Å", "the potential has no spin, and was given Y in place of Gd"], "other_endings": ["in the same DFT with GdAlO₃ ending in O, O at 0.4 Å, O at 1.1 Å, Gd₂Al₂ at 1.5 Å (the cut goes through a plane of O₂, and leaves it partly filled, with O), which ranks 0.12 J/m² behind: valence offset −0.12 eV, conduction offset −1.63 eV, dipole −2.13 eV and work of separation 2.54 J/m², with a bare ionisation energy of 8.11 eV for GdAlO₃ and Ga–O nearest across (its joined cell's furthest atom, of O, moved 2.66 Å; less sure, for a rearranged joined cell and the start of a reaction or of mixing)", "another pair of endings ties with the first, in this ranking or in the potential's alone, so its values could have come first"], "bonding": "shortest distance across 1.96 Å (O–Al, the film's atom first); contacts within 1.17 times their covalent radii and 0.7 Å of both atoms' shortest: O–Al 5.1 per nm² at 1.96–2.17 Å, Gd–O 10.2 per nm² at 2.32–2.57 Å, O–Gd 7.7 per nm² at 2.43–2.64 Å", "structure": {"cell_A": [[5.278, 0.0, 0.0], [0.0, 7.403, 0.0], [0.0, 0.0, 51.2]], "symbols": "O O O Gd Al Al Gd O O O O O O Gd Al Al Gd O O O O O O Gd Al Al Gd O O O O O O Gd Al Al Gd O O O O O O Gd Al Al Gd O O O O O O Gd Al Al Gd O O O O O O Gd Al Al Gd O O O O Gd O Ga O Gd O O Gd O O Gd O O Gd O Ga O Gd O O Gd O Ga O Gd O O Gd O O Gd O O Gd O Ga O Gd O O Gd O Ga O Gd O O Gd O O Gd O O Gd O Ga O Gd O", "substrate_atoms": 70, "positions_from_the_learned_potential_A": [[1.69, 3.58, 6.65], [1.69, 0.13, 6.65], [5.28, 5.55, 7.2], [2.72, 1.85, 7.49], [0.14, 7.35, 7.62], [0.14, 3.75, 7.62], [2.41, 5.55, 7.45], [5.06, 1.85, 7.7], [3.75, 3.98, 8.58], [3.76, 7.12, 8.58], [1.06, 3.98, 9.17], [1.07, 7.12, 9.17], [2.49, 1.85, 9.7], [4.99, 5.55, 10.06], [2.64, 0.0, 10.13], [2.64, 3.7, 10.13], [0.23, 1.85, 10.2], [2.77, 5.55, 10.55], [4.16, 3.37, 11.22], [4.16, 0.33, 11.22], [1.55, 3.38, 11.66], [1.55, 0.32, 11.66], [0.08, 5.55, 12.33], [2.85, 1.85, 12.67], [0.0, 0.0, 12.72], [0.0, 3.7, 12.72], [2.42, 5.55, 12.77], [5.2, 1.85, 13.12], [3.77, 4.0, 13.84], [3.77, 7.1, 13.84], [1.13, 4.0, 14.21], [1.13, 7.1, 14.21], [2.56, 1.85, 14.93], [5.06, 5.55, 15.28], [2.64, 0.0, 15.33], [2.64, 3.7, 15.33], [0.22, 1.85, 15.38], [2.72, 5.55, 15.73], [4.15, 3.4, 16.45], [4.15, 0.3, 16.45], [1.51, 3.4, 16.82], [1.51, 0.3, 16.82], [0.08, 5.55, 17.54], [2.85, 1.85, 17.89], [0.0, 0.0, 17.94], [0.0, 3.7, 17.94], [2.42, 5.55, 17.99], [5.2, 1.85, 18.34], [3.72, 4.02, 18.97], [3.73, 7.09, 19.0], [1.11, 3.99, 19.44], [1.11, 7.12, 19.45], [2.56, 1.85, 20.11], [5.02, 5.54, 20.41], [2.65, 0.04, 20.55], [2.65, 3.67, 20.53], [0.25, 1.83, 20.6], [2.69, 5.55, 20.86], [4.28, 3.55, 21.44], [4.25, 0.09, 21.53], [1.56, 3.35, 22.13], [1.57, 0.38, 22.13], [0.27, 5.55, 22.94], [2.59, 1.96, 23.67], [5.21, 0.07, 23.11], [5.18, 3.63, 23.03], [2.49, 5.62, 23.0], [4.86, 1.85, 23.36], [3.66, 4.07, 24.01], [3.65, 7.03, 24.27], [3.28, 4.8, 44.55], [2.66, 6.92, 44.31], [3.41, 1.54, 44.31], [2.66, 3.18, 43.86], [0.88, 3.06, 43.53], [5.05, 4.91, 42.95], [1.01, 6.97, 43.06], [3.73, 6.73, 42.51], [4.87, 1.38, 42.44], [3.62, 3.36, 42.18], [0.98, 4.81, 41.1], [2.19, 6.92, 40.93], [1.0, 1.48, 40.68], [3.62, 1.17, 40.45], [2.45, 3.11, 40.28], [3.44, 5.22, 39.69], [5.25, 5.06, 39.58], [0.86, 6.6, 38.98], [5.05, 1.17, 38.82], [0.77, 3.77, 38.48], [3.41, 2.83, 37.98], [2.41, 5.43, 37.64], [3.5, 0.01, 37.48], [2.62, 1.55, 36.88], [0.8, 1.4, 36.74], [5.08, 3.48, 36.19], [0.97, 5.44, 35.96], [3.62, 5.07, 35.78], [4.81, 7.09, 35.47], [3.55, 1.78, 35.29], [0.91, 3.18, 34.23], [2.17, 5.27, 34.04], [0.98, 7.29, 33.74], [3.61, 6.92, 33.56], [2.44, 1.48, 33.33], [3.44, 3.56, 32.77], [5.25, 3.41, 32.64], [0.86, 4.95, 32.03], [5.05, 6.93, 31.88], [0.77, 2.12, 31.54], [3.41, 1.19, 31.04], [2.41, 3.79, 30.69], [3.5, 5.77, 30.54], [2.61, 7.32, 29.98], [0.8, 7.15, 29.81], [5.08, 1.82, 29.21], [0.98, 3.75, 29.05], [3.62, 3.43, 28.86], [4.84, 5.43, 28.66], [3.56, 0.22, 28.42], [0.86, 1.63, 27.16], [2.2, 3.61, 27.13], [1.02, 5.63, 26.98], [3.59, 5.35, 26.8], [2.43, 7.33, 26.55], [3.42, 1.93, 25.88], [5.23, 1.82, 25.5], [0.91, 3.42, 24.9], [5.01, 5.45, 25.26], [0.91, 0.21, 24.77]], "relaxed_positions_A": [[1.69, 3.58, 6.65], [1.69, 0.13, 6.65], [5.28, 5.55, 7.2], [2.72, 1.85, 7.49], [0.14, 7.35, 7.62], [0.14, 3.75, 7.62], [2.41, 5.55, 7.45], [5.06, 1.85, 7.7], [3.75, 3.98, 8.58], [3.76, 7.12, 8.58], [1.06, 3.98, 9.17], [1.07, 7.12, 9.17], [2.49, 1.85, 9.7], [4.99, 5.55, 10.06], [2.64, 0.0, 10.13], [2.64, 3.7, 10.13], [0.23, 1.85, 10.2], [2.77, 5.55, 10.55], [4.16, 3.37, 11.22], [4.16, 0.33, 11.22], [1.55, 3.38, 11.66], [1.55, 0.32, 11.66], [0.08, 5.55, 12.33], [2.85, 1.85, 12.67], [0.0, 0.0, 12.72], [0.0, 3.7, 12.72], [2.42, 5.55, 12.77], [5.2, 1.85, 13.12], [3.77, 4.0, 13.84], [3.77, 7.1, 13.84], [1.13, 4.0, 14.21], [1.13, 7.1, 14.21], [2.56, 1.85, 14.93], [5.06, 5.55, 15.28], [2.64, 0.0, 15.33], [2.64, 3.7, 15.33], [0.22, 1.85, 15.38], [2.72, 5.55, 15.73], [4.15, 3.4, 16.45], [4.15, 0.3, 16.45], [1.51, 3.4, 16.82], [1.51, 0.3, 16.82], [0.08, 5.55, 17.54], [2.85, 1.85, 17.89], [0.0, 0.0, 17.94], [0.0, 3.7, 17.94], [2.42, 5.55, 17.99], [5.2, 1.85, 18.34], [3.75, 4.0, 19.01], [3.77, 7.11, 19.04], [1.12, 3.94, 19.44], [1.13, 7.16, 19.44], [2.62, 1.85, 20.17], [5.06, 5.55, 20.44], [2.65, 0.04, 20.56], [2.65, 3.66, 20.54], [0.21, 1.82, 20.62], [2.63, 5.55, 20.82], [4.25, 3.6, 21.52], [4.21, 0.04, 21.62], [1.56, 3.37, 22.15], [1.55, 0.36, 22.14], [0.3, 5.55, 22.99], [2.63, 1.95, 23.71], [5.23, 0.07, 23.16], [5.21, 3.63, 23.07], [2.58, 5.61, 22.99], [4.91, 1.85, 23.38], [3.71, 4.05, 24.1], [3.69, 7.04, 24.36], [3.38, 4.81, 44.73], [2.77, 6.93, 44.5], [3.51, 1.55, 44.49], [2.77, 3.18, 44.05], [0.98, 3.07, 43.72], [5.15, 4.92, 43.14], [1.11, 6.97, 43.24], [3.83, 6.74, 42.69], [4.97, 1.39, 42.62], [3.72, 3.36, 42.37], [1.08, 4.82, 41.29], [2.3, 6.93, 41.11], [1.11, 1.49, 40.87], [3.73, 1.18, 40.64], [2.55, 3.12, 40.46], [3.55, 5.22, 39.88], [5.36, 5.06, 39.77], [0.97, 6.6, 39.16], [5.15, 1.18, 39.01], [0.87, 3.77, 38.67], [3.51, 2.84, 38.17], [2.51, 5.44, 37.82], [3.6, 0.01, 37.67], [2.72, 1.56, 37.06], [0.91, 1.41, 36.93], [5.18, 3.49, 36.37], [1.07, 5.45, 36.15], [3.72, 5.08, 35.96], [4.91, 7.1, 35.66], [3.65, 1.79, 35.48], [1.01, 3.19, 34.41], [2.27, 5.27, 34.23], [1.08, 7.3, 33.93], [3.71, 6.93, 33.74], [2.54, 1.48, 33.52], [3.55, 3.56, 32.96], [5.36, 3.42, 32.83], [0.97, 4.96, 32.22], [5.15, 6.94, 32.07], [0.87, 2.13, 31.72], [3.51, 1.2, 31.23], [2.51, 3.79, 30.88], [3.6, 5.77, 30.73], [2.72, 7.32, 30.14], [0.92, 7.14, 29.97], [5.19, 1.82, 29.35], [1.09, 3.75, 29.19], [3.73, 3.45, 29.0], [4.94, 5.44, 28.78], [3.64, 0.23, 28.57], [0.93, 1.62, 27.26], [2.3, 3.6, 27.23], [1.13, 5.61, 27.08], [3.69, 5.37, 26.92], [2.53, 7.34, 26.63], [3.52, 1.95, 25.97], [5.32, 1.82, 25.58], [0.98, 3.39, 24.96], [5.1, 5.44, 25.33], [0.96, 0.23, 24.83]], "largest_force_eV_per_A": 0.058}, "run_times": ["structure search with the learned potential PET-MAD and D3 (130 atoms): 416 s on 16 vCPUs (AMD EPYC).", "r²SCAN+rVV10 potentials and edges of a bulk crystal in our DFT code, 2 runs (20 atoms): 5 to 8 s each on 16 vCPUs (AMD EPYC).", "HSE06 band edges of a bulk crystal in our DFT code (20 atoms): 28 s on 16 vCPUs (AMD EPYC).", "HSE06 band edges of a bulk crystal in our DFT code (20 atoms): 67 s on 60 vCPUs (AMD EPYC).", "r²SCAN+rVV10 relaxation of a slab in our DFT code, 6 runs (60 to 130 atoms): 178 to 3,368 s each on 16 vCPUs (Intel Xeon).", "r²SCAN+rVV10 single point of a slab in our DFT code, 5 runs (60 to 130 atoms): 83 to 336 s each on 16 vCPUs (AMD EPYC, Intel Xeon)."]}